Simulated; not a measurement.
{"series": "Adsorption of ammonia and the methylamines on fluorinated monoclinic HfO₂(-111), with 18.3 F per nm², beyond DFT", "what_changes": "the number of methyl groups", "about": "These values are gathered from the members' own records, and the series may have further members that aren't given here. A pair of members is compared in the methods that have both. The methods disagree on it if two put it in opposite orders, each by more than any stated margin, and it's otherwise too close to tell if one is within that margin. Signs are counted likewise. A percentage is null where the mean size is within the margin. Agreement between methods doesn't show that they're right.", "quantities": [{"quantity": "adsorption energy, in eV", "methods_and_checks": ["Plane-wave PAW DFT, with one adsorbate in a periodic slab's cell. A learned potential proposed the poses, r²SCAN+rVV10 relaxed the best, and the other functionals took its lowest structure, which they relaxed again on metals and left as it was elsewhere, so another form may be lower in them. Each value is for the lowest structure found in which the adsorbate stays whole, counted from the clean slab and the free adsorbate, and is negative for binding. A member that reacted in every start, or in effect in its lowest structure, is missing. Reactions weren't searched for and no barrier was calculated, so a member with no remark on a lower product may be only metastable too. Members can also differ in their cell, as each one's coverage shows, and unlike surfaces in their slab's thickness and in how fully they're ended. The methods beyond DFT are single points on r²SCAN+rVV10's structures. The RPA takes the whole slab and PBEsol's orbitals, and rSE adds renormalised single excitations. A CCSD(T)-corrected value is RPA+rSE's on the slab, or failing that r²SCAN+rVV10's, plus CCSD(T)'s difference from it on a capped cluster."], "members": [{"member": "NH3", "note": "0.8 per nm²; N bonded to the surface's Hf at 2.36 Å, hydrogen-bonded, with 1 Hf–F bond of the slab opened; counted from a metastable form of the clean slab; in r²SCAN+rVV10 its class is unchecked against measurements; in RPA+rSE its class is unchecked against measurements", "RPA+rSE": -1.38, "RPA": -1.37, "r²SCAN+rVV10": -1.42, "rev-vdW-DF2": -1.23, "RPBE-D3": -1.08, "HSE06-D3": -1.43, "ωB97M-V": -1.42}, {"member": "MeNH2", "note": "0.8 per nm²; N bonded to the surface's Hf at 2.36 Å, hydrogen-bonded, with 1 Hf–F bond of the slab opened; counted from a metastable form of the clean slab; in r²SCAN+rVV10 its class is unchecked against measurements; in RPA+rSE its class is unchecked against measurements", "RPA+rSE": -1.62, "RPA": -1.58, "r²SCAN+rVV10": -1.65, "rev-vdW-DF2": -1.42, "RPBE-D3": -1.29, "HSE06-D3": -1.63, "ωB97M-V": -1.65}, {"member": "HNMe2", "note": "0.8 per nm²; N bonded to the surface's Hf at 2.47 Å, with 1 Hf–F bond of the slab opened; counted from a metastable form of the clean slab; in r²SCAN+rVV10 its class is unchecked against measurements; in RPA+rSE its class is unchecked against measurements", "RPA+rSE": -1.46, "RPA": -1.37, "r²SCAN+rVV10": -1.43, "rev-vdW-DF2": -1.17, "RPBE-D3": -1.04, "HSE06-D3": -1.4, "ωB97M-V": -1.46}], "agreement": {"margin": 0.05, "all methods": {"on_each_member's_sign": {"agree": 3, "disagree": 0}, "on_each_pair's_order": {"agree": 2, "disagree": 1}}, "RPA against RPA+rSE": {"on_each_member's_sign": {"agree": 3, "disagree": 0}, "on_each_pair's_order": {"agree": 2, "disagree": 0, "too_close_to_tell": 1}, "mean_difference": 0.0467, "mean_absolute_difference_as_percent_of_the_mean_size": 3.1, "mean_absolute_difference_in_changes_between_members_as_percent_of_their_mean_size": 33.3}, "r²SCAN+rVV10 against RPA+rSE": {"on_each_member's_sign": {"agree": 3, "disagree": 0}, "on_each_pair's_order": {"agree": 2, "disagree": 0, "too_close_to_tell": 1}, "mean_difference": -0.0133, "mean_absolute_difference_as_percent_of_the_mean_size": 2.2, "mean_absolute_difference_in_changes_between_members_as_percent_of_their_mean_size": 29.2}, "rev-vdW-DF2 against RPA+rSE": {"on_each_member's_sign": {"agree": 3, "disagree": 0}, "on_each_pair's_order": {"agree": 2, "disagree": 1}, "mean_difference": 0.213, "mean_absolute_difference_as_percent_of_the_mean_size": 14.3, "mean_absolute_difference_in_changes_between_members_as_percent_of_their_mean_size": 58.3}, "RPBE-D3 against RPA+rSE": {"on_each_member's_sign": {"agree": 3, "disagree": 0}, "on_each_pair's_order": {"agree": 2, "disagree": 0, "too_close_to_tell": 1}, "mean_difference": 0.35, "mean_absolute_difference_as_percent_of_the_mean_size": 23.5, "mean_absolute_difference_in_changes_between_members_as_percent_of_their_mean_size": 50.0}, "HSE06-D3 against RPA+rSE": {"on_each_member's_sign": {"agree": 3, "disagree": 0}, "on_each_pair's_order": {"agree": 2, "disagree": 0, "too_close_to_tell": 1}, "mean_difference": 0.0, "mean_absolute_difference_as_percent_of_the_mean_size": 2.7, "mean_absolute_difference_in_changes_between_members_as_percent_of_their_mean_size": 45.8}, "ωB97M-V against RPA+rSE": {"on_each_member's_sign": {"agree": 3, "disagree": 0}, "on_each_pair's_order": {"agree": 2, "disagree": 0, "too_close_to_tell": 1}, "mean_difference": -0.0233, "mean_absolute_difference_as_percent_of_the_mean_size": 1.6, "mean_absolute_difference_in_changes_between_members_as_percent_of_their_mean_size": 16.7}}}]}